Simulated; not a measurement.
{"material": "amorphous Si₇₁Sr₂₉ oxide", "family": "silicate, aluminate and oxynitride glasses", "design": {"Al": 0, "Mg": 0, "Sr": 29, "La": 0, "Y": 0, "Sc": 0, "Ta": 0, "Ti": 0, "nitrogen": 0}, "nominal_atomic_percent": {"Si": 26.2, "Sr": 10.7, "O": 63.1}, "method": "One small cell of this glass, which a learned potential quenched from the melt. r²SCAN in the DFT code relaxed the atoms without spin, in a cell whose volume the potential had set, and HSE06 was run on the result. A gap lies between a cell's highest filled and lowest empty levels at Γ, so tail and defect states count. The formation energy is from the elements' crystals and O₂ and N₂ molecules, with no correction. The quench is many orders of magnitude faster than any real melt's, and the glass has no hydrogen or pores, so a deposited film may be denser or lighter. This composition may crystallise or unmix when it is really melted.", "check_against_measurements": "None of these values has been checked against measurements.", "atoms_in_the_cell": {"O": 51, "Si": 21, "Sr": 9}, "shows_crystalline_order": false, "formation_energy_ev_per_atom": -3.04, "r2scan_gap_ev": 4.477, "hse06_gap_ev": 5.527, "relaxation": {"converged": true, "steps": 11, "energy_change_ev": -0.159, "largest_force_left_ev_per_angstrom": 0.043}, "structure_from_the_learned_potential": {"cubic_cell_side_angstrom": 10.686, "positions_angstrom": {"O": [[4.791, 0.498, 9.558], [6.681, 5.934, 3.936], [2.462, 8.626, 7.45], [6.664, 8.129, 7.846], [1.855, 2.023, 2.662], [10.313, 2.937, 9.508], [8.504, 4.701, 10.322], [0.592, 8.09, 5.027], [8.053, 7.193, 9.771], [0.739, 4.058, 4.328], [3.375, 4.185, 7.018], [3.332, 6.413, 8.472], [5.217, 9.576, 0.996], [6.537, 1.074, 7.541], [6.178, 3.595, 4.907], [9.438, 8.141, 7.717], [3.275, 3.989, 3.539], [1.013, 5.245, 7.767], [10.078, 6.617, 0.677], [9.533, 10.154, 1.701], [3.188, 5.339, 1.285], [0.53, 0.292, 9.112], [3.616, 8.785, 9.875], [7.983, 5.973, 7.268], [4.817, 9.936, 7.221], [7.24, 8.361, 3.154], [2.618, 6.458, 5.937], [9.217, 6.556, 3.769], [0.803, 10.306, 3.641], [1.725, 2.297, 10.582], [1.615, 2.382, 7.914], [2.005, 8.022, 2.669], [4.759, 7.716, 6.1], [9.712, 1.668, 3.218], [9.046, 1.064, 7.122], [6.825, 9.37, 5.545], [7.579, 6.377, 1.546], [2.969, 0.243, 0.82], [8.141, 10.546, 9.424], [4.064, 1.743, 7.311], [8.586, 2.374, 0.907], [8.05, 3.652, 3.128], [1.314, 7.572, 9.716], [9.023, 10.103, 4.35], [5.55, 4.347, 2.299], [2.391, 2.271, 5.347], [3.901, 2.717, 1.234], [10.417, 3.955, 1.699], [2.904, 9.086, 4.871], [7.803, 2.468, 9.13], [6.823, 0.328, 3.436]], "Si": [[8.099, 7.343, 8.121], [2.491, 5.544, 7.313], [8.008, 1.017, 8.339], [8.596, 6.203, 0.274], [3.12, 8.026, 6.062], [2.636, 7.88, 8.939], [8.829, 3.142, 10.15], [3.945, 4.138, 2.049], [9.995, 0.024, 3.114], [0.85, 1.834, 9.252], [2.568, 1.78, 1.203], [7.814, 6.825, 3.109], [4.14, 10.14, 10.658], [6.593, 4.312, 3.544], [1.514, 8.842, 3.951], [7.428, 9.692, 4.069], [5.039, 0.662, 7.953], [2.812, 2.627, 6.865], [9.318, 2.985, 2.283], [1.952, 3.088, 3.974], [5.834, 8.829, 6.676]], "Sr": [[7.763, 1.798, 5.194], [1.045, 5.095, 10.265], [4.236, 7.541, 1.845], [7.227, 0.206, 0.969], [10.676, 9.954, 6.744], [5.794, 5.357, 6.485], [10.165, 6.119, 6.029], [10.116, 9.04, 10.23], [0.649, 5.962, 2.782]]}}, "structure_relaxed_by_dft": {"cubic_cell_side_angstrom": 10.686, "positions_angstrom": {"O": [[4.86, 0.47, 9.604], [6.701, 5.911, 3.92], [2.449, 8.611, 7.291], [6.608, 8.178, 7.897], [1.903, 1.975, 2.677], [10.29, 2.925, 9.525], [8.508, 4.724, 10.31], [0.637, 8.109, 5.068], [8.074, 7.237, 9.793], [0.839, 4.001, 4.335], [3.346, 4.182, 6.986], [3.326, 6.442, 8.367], [5.144, 9.46, 0.967], [6.552, 1.06, 7.565], [6.255, 3.623, 4.988], [9.36, 8.17, 7.679], [3.394, 3.851, 3.592], [1.001, 5.318, 7.663], [10.113, 6.603, 0.637], [9.442, 10.11, 1.719], [3.335, 5.399, 1.461], [0.549, 0.297, 9.111], [3.531, 8.876, 9.713], [7.903, 6.0, 7.33], [4.784, 9.983, 7.21], [7.188, 8.351, 3.205], [2.71, 6.418, 5.822], [9.226, 6.618, 3.773], [0.768, 10.295, 3.61], [1.702, 2.284, 10.621], [1.601, 2.424, 7.958], [1.828, 8.018, 2.567], [4.795, 7.768, 6.046], [9.695, 1.635, 3.201], [9.054, 1.097, 7.136], [6.86, 9.41, 5.595], [7.628, 6.399, 1.552], [2.984, 0.237, 0.804], [8.18, 10.586, 9.459], [4.068, 1.787, 7.425], [8.544, 2.376, 0.913], [8.124, 3.65, 3.198], [1.265, 7.595, 9.538], [9.013, 10.077, 4.372], [5.649, 4.189, 2.331], [2.415, 2.18, 5.396], [3.889, 2.742, 1.202], [10.423, 3.923, 1.693], [2.986, 8.959, 4.641], [7.787, 2.502, 9.122], [6.794, 0.307, 3.443]], "Si": [[8.041, 7.384, 8.149], [2.482, 5.559, 7.215], [8.024, 1.038, 8.362], [8.619, 6.217, 0.266], [3.143, 8.001, 5.937], [2.605, 7.914, 8.802], [8.811, 3.151, 10.167], [4.031, 4.102, 2.106], [9.946, 10.678, 3.106], [0.836, 1.836, 9.289], [2.588, 1.77, 1.203], [7.821, 6.837, 3.117], [4.113, 10.09, 10.629], [6.653, 4.282, 3.592], [1.461, 8.823, 3.894], [7.418, 9.696, 4.09], [5.054, 0.677, 8.001], [2.799, 2.619, 6.903], [9.326, 2.961, 2.27], [2.032, 3.017, 4.001], [5.825, 8.875, 6.694]], "Sr": [[7.801, 1.793, 5.197], [1.04, 5.159, 10.179], [4.192, 7.629, 2.197], [7.14, 0.205, 0.964], [10.635, 9.984, 6.758], [5.751, 5.355, 6.544], [10.064, 6.231, 6.074], [10.151, 9.069, 10.283], [0.62, 5.888, 2.795]]}}, "run_times": ["a learned potential's quench at 7 K/ps in LAMMPS, 4 melts to a run, 4 runs (401 atoms): 3,422 to 3,602 s each on 4 vCPUs (AMD EPYC).", "a learned potential's quench of 6 small cells in LAMMPS (81 atoms): 215 s on 4 vCPUs (AMD EPYC).", "r²SCAN relaxation, 6 runs (79 to 81 atoms): 29 to 69 s each on 16 vCPUs (AMD EPYC, Intel Xeon).", "r²SCAN single point, 6 runs (79 to 81 atoms): 6 to 8 s each on 16 vCPUs (AMD EPYC, Intel Xeon).", "HSE06 single point, 6 runs (79 to 81 atoms): 11 to 37 s each on 16 vCPUs (AMD EPYC, Intel Xeon)."]}